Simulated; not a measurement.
{"formula": "Ca(PF6)F", "space_group": "P-1", "property": "dielectric response", "method": {"name": "r²SCAN perturbation theory, at 0 K", "program": "dft", "known_error": "In our tests against measurements, in r²SCAN, electronic permittivities of main-group and closed-shell compounds were typically 4% too high (65 crystals), and static ones under 20 were 4% off (85, mostly measured at room temperature)."}, "notes": ["The indices and the reflectance, at normal incidence, hold well below the gap and above the vibrations, and the polarisability is by Clausius and Mossotti's relation. A single permittivity is a mean over directions, and the single index and the reflectance follow from the mean electronic permittivity. The principal indices are listed lowest first, and the birefringence is their spread.", "Tensors have x along a and y in the plane of a and b, and a Born tensor is that of the atom at its site's listed position, with a row for each direction of the field. An element's sites are numbered in the structure's order.", "The listed frequencies are harmonic, at Γ and transverse, with each degenerate set given once. Stability away from Γ wasn't calculated.", "The remaining notes are on the crystal's structure and ground state.", "The gap of a halide in r²SCAN is typically 25 to 35% too narrow, by our tests."], "structure": {"cell": {"a": 4.449, "b": 7.227, "c": 6.987, "alpha": 75.19, "beta": 85.89, "gamma": 77.79}, "sites": [["Ca", "2i", 0.2188, 0.161, 0.3294], ["P", "2i", 0.3238, 0.3138, 0.8095], ["F", "2i", 0.0755, 0.1964, 0.9332], ["F", "2i", 0.0863, 0.5197, 0.8053], ["F", "2i", 0.1819, 0.3076, 0.6035], ["F", "2i", 0.267, 0.9003, 0.5957], ["F", "2i", 0.4296, 0.5692, 0.3066], ["F", "2i", 0.4404, 0.8918, 0.1903], ["F", "2i", 0.458, 0.3138, 0.0201]], "relaxed_in": "r²SCAN", "starting_structure": "a guess, made by putting other elements into another crystal's structure, and relaxing or resizing it with learned potentials"}, "values": {"static_permittivity": 5.75, "electronic_permittivity": 2.02, "ionic_permittivity": 3.74, "refractive_index": 1.42, "principal_refractive_indices": [1.409, 1.424, 1.427], "birefringence": 0.017, "reflectance_below_the_gap": 0.03, "electronic_polarisability_Å3_per_formula_unit": 6.41, "static_permittivity_tensor": [[5.69, 0.02, 0.41], [0.02, 5.59, 0.17], [0.41, 0.17, 5.97]], "electronic_permittivity_tensor": [[2.02, -0.02, 0], [-0.02, 2.0, -0.01], [0, -0.01, 2.03]], "born_charges_e": [{"site": "Ca", "mean": 2.43, "tensor": [[2.44, -0.09, -0.01], [-0.1, 2.38, -0.09], [-0.05, -0.08, 2.47]]}, {"site": "P", "mean": 4.04, "tensor": [[3.9, -0.15, 0.01], [-0.13, 4.13, 0.1], [0.09, 0.08, 4.07]]}, {"site": "F1", "mean": -0.83, "tensor": [[-0.91, -0.15, 0.2], [-0.14, -0.68, 0.1], [0.22, 0.1, -0.89]]}, {"site": "F2", "mean": -0.94, "tensor": [[-0.79, 0.41, -0.05], [0.4, -1.39, 0.09], [-0.05, 0.11, -0.64]]}, {"site": "F3", "mean": -0.92, "tensor": [[-0.72, -0.09, -0.28], [-0.1, -0.75, -0.31], [-0.3, -0.29, -1.29]]}, {"site": "F4", "mean": -1.15, "tensor": [[-1.5, -0.01, 0.02], [-0.01, -0.92, 0.18], [0.01, 0.18, -1.02]]}, {"site": "F5", "mean": -0.81, "tensor": [[-0.96, -0.2, 0.23], [-0.2, -0.74, 0.12], [0.21, 0.11, -0.73]]}, {"site": "F6", "mean": -0.92, "tensor": [[-0.73, 0.35, 0.03], [0.35, -1.4, -0.1], [0.04, -0.12, -0.64]]}, {"site": "F7", "mean": -0.9, "tensor": [[-0.72, -0.07, -0.16], [-0.06, -0.64, -0.08], [-0.16, -0.1, -1.33]]}], "infrared_active_frequencies_cm-1": [80, 87, 99, 129, 154, 170, 218, 284, 312, 315, 320, 328, 451, 468, 483, 539, 550, 556, 571, 577, 743, 762, 776, 885], "permittivity_that_each_adds": [0.56, 0.28, 0.03, 0.04, 0.39, 0.19, 0.79, 0.48, 0.05, 0.14, 0.09, 0.1, 0.0, 0.0, 0.0, 0.05, 0.03, 0.02, 0.0, 0.0, 0.01, 0.19, 0.18, 0.11], "other_optical_frequencies_cm-1": [70, 98, 109, 117, 125, 146, 159, 169, 192, 248, 298, 316, 321, 335, 340, 457, 471, 486, 524, 548, 557, 570, 584, 747, 784, 809, 916], "highest_polar_longitudinal_frequency_cm-1": 965}, "ground_state": {"method": "r²SCAN", "program": "dft", "energy_above_hull_meV_per_atom": 0, "magnetic_order": "none"}, "notes_on_the_results": {"notes": ["Of the 3.74 that the ions add to the mean permittivity, 0.79 comes from the vibration at 218 cm⁻¹ (kinetic energy 56% F and 44% Ca), 0.56 from that at 80 cm⁻¹ (49% F and 46% Ca) and 0.48 from that at 284 cm⁻¹ (69% F and 31% Ca). The polar vibrations' mean frequency, weighted by what each adds and taken over inverse squares, is 144 cm⁻¹.", "The lowest optical vibration's kinetic energy is 79% F and 20% P, and the highest one's 58% P and 41% F.", "The structure's symmetry forbids piezoelectricity."]}, "run_times": {"this_property": ["r²SCAN DFPT Γ-point phonons, permittivity and Born charges with their ground state (18 atoms, 45 k-points, further k-points of its own for the field's response): 40 s on 16 vCPUs (AMD EPYC)."]}}